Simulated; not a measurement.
{"series": "Pairs of an interstitial O with a defect between the sites in silicon, at the charge 0", "what_changes": "the partner", "about": "These values are gathered from the members' own records, and the series may have further members that aren't given here. A pair of members is compared in the methods that have both. The methods disagree on it if two put it in opposite orders, each by more than any stated margin, and it's otherwise too close to tell if one is within that margin. Signs are counted likewise. A percentage is null where the mean size is within the margin. Agreement between methods doesn't show that they're right.", "quantities": [{"quantity": "the relaxation volume, in Å³", "methods_and_checks": ["Plane-wave PAW DFT, from supercells' stresses, with each method on its own lattice. Against measurements, and as a share of their mean size, HSE06 missed the volumes of 12 dopants in Si, Ge, GaAs and diamond by 20% on average, the pressure shifts of 16 levels in Si, Ge, GaAs and InP by 19%, and the traceless dipoles of 6 defects in Si and diamond by 26%, with every clear sign right. Most of those levels' shifts are largely the band's own. No other host was checked, and so no oxide or nitride."], "members": [{"member": "an interstitial C", "HSE06": 15.4, "DD-r²SCAN": 15.2, "r²SCAN": 15.3}, {"member": "an interstitial O", "HSE06": 20.0, "DD-r²SCAN": 19.8, "r²SCAN": 19.8}], "agreement": {"margin": 0.7, "all methods": {"on_each_member's_sign": {"agree": 2, "disagree": 0}, "on_each_pair's_order": {"agree": 1, "disagree": 0}}, "DD-r²SCAN against HSE06": {"on_each_member's_sign": {"agree": 2, "disagree": 0}, "on_each_pair's_order": {"agree": 1, "disagree": 0}, "mean_difference": -0.2, "mean_absolute_difference_as_percent_of_the_mean_size": 1.1, "mean_absolute_difference_in_changes_between_members_as_percent_of_their_mean_size": 0.0}, "r²SCAN against HSE06": {"on_each_member's_sign": {"agree": 2, "disagree": 0}, "on_each_pair's_order": {"agree": 1, "disagree": 0}, "mean_difference": -0.15, "mean_absolute_difference_as_percent_of_the_mean_size": 0.8, "mean_absolute_difference_in_changes_between_members_as_percent_of_their_mean_size": 2.2}}}]}